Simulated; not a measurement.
{"material": "amorphous Si₈₁Al₁₉ oxide", "family": "silicate, aluminate and oxynitride glasses", "design": {"Al": 19, "Mg": 0, "Sr": 0, "La": 0, "Y": 0, "Sc": 0, "Ta": 0, "Ti": 0, "nitrogen": 0}, "nominal_atomic_percent": {"Si": 27.88, "Al": 6.54, "O": 65.58}, "method": "One small cell of this glass, which a learned potential quenched from the melt. r²SCAN in the DFT code relaxed the atoms without spin, in a cell whose volume the potential had set, and HSE06 was run on the result. A gap lies between a cell's highest filled and lowest empty levels at Γ, so tail and defect states count. The formation energy is from the elements' crystals and O₂ and N₂ molecules, with no correction. The quench is many orders of magnitude faster than any real melt's, and the glass has no hydrogen or pores, so a deposited film may be denser or lighter. This composition may crystallise or unmix when it is really melted.", "check_against_measurements": "None of these values has been checked against measurements.", "atoms_in_the_cell": {"Al": 6, "O": 53, "Si": 22}, "shows_crystalline_order": false, "formation_energy_ev_per_atom": -2.934, "r2scan_gap_ev": 4.566, "hse06_gap_ev": 5.667, "relaxation": {"converged": true, "steps": 9, "energy_change_ev": -0.109, "largest_force_left_ev_per_angstrom": 0.015}, "structure_from_the_learned_potential": {"cubic_cell_side_angstrom": 10.618, "positions_angstrom": {"Al": [[2.366, 8.886, 7.07], [2.542, 8.753, 4.084], [2.064, 10.391, 1.541], [10.255, 9.443, 3.265], [8.601, 6.036, 6.779], [2.274, 0.862, 8.874]], "O": [[8.439, 2.212, 9.967], [7.546, 0.741, 2.857], [9.97, 0.12, 9.662], [3.694, 5.347, 2.114], [2.339, 7.174, 0.742], [9.411, 4.547, 7.172], [7.216, 4.568, 10.047], [10.351, 0.522, 3.486], [5.528, 9.014, 1.036], [8.614, 8.977, 3.179], [8.138, 0.488, 7.871], [9.607, 7.311, 6.126], [5.367, 4.032, 6.125], [0.709, 8.477, 4.328], [0.798, 9.052, 1.857], [10.276, 2.149, 8.001], [2.767, 4.546, 4.414], [6.08, 9.557, 6.921], [3.799, 8.624, 7.902], [1.613, 7.485, 6.454], [3.02, 7.169, 3.875], [8.957, 4.074, 1.326], [4.811, 6.67, 0.153], [1.902, 10.374, 10.379], [9.551, 5.713, 10.056], [6.4, 1.614, 6.385], [7.397, 5.667, 5.608], [1.654, 1.283, 4.981], [1.284, 9.895, 8.113], [3.023, 1.006, 7.351], [5.364, 6.85, 6.787], [7.863, 10.355, 5.286], [0.809, 4.11, 0.573], [10.576, 6.439, 1.606], [1.021, 3.617, 6.181], [0.497, 5.771, 4.642], [5.937, 9.443, 3.603], [5.967, 8.346, 9.126], [2.916, 9.784, 5.513], [0.266, 8.235, 10.133], [1.041, 4.322, 8.616], [1.84, 1.273, 2.289], [2.257, 2.322, 9.743], [3.072, 4.839, 10.223], [4.178, 1.686, 5.146], [3.358, 9.575, 2.592], [5.084, 0.835, 2.109], [5.114, 5.797, 4.317], [0.558, 3.218, 3.656], [6.718, 2.725, 1.291], [7.849, 6.534, 8.264], [6.107, 2.693, 3.88], [7.386, 7.098, 0.225]], "Si": [[6.354, 1.796, 2.548], [5.335, 8.274, 7.636], [2.967, 0.857, 5.767], [7.837, 3.372, 0.337], [9.154, 1.291, 8.839], [0.409, 7.201, 5.44], [0.074, 3.684, 7.487], [3.642, 5.718, 3.693], [0.82, 7.637, 0.936], [3.47, 5.977, 0.656], [7.509, 9.985, 3.748], [1.189, 4.295, 4.72], [0.558, 9.699, 9.572], [5.525, 2.574, 5.407], [0.906, 1.617, 3.568], [7.103, 0.17, 6.649], [5.823, 5.606, 5.766], [10.141, 5.054, 0.793], [1.826, 3.844, 9.937], [5.928, 7.802, 0.005], [7.975, 6.003, 9.749], [5.011, 9.841, 2.32]]}}, "structure_relaxed_by_dft": {"cubic_cell_side_angstrom": 10.618, "positions_angstrom": {"Al": [[2.382, 8.87, 7.076], [2.525, 8.736, 4.101], [2.058, 10.398, 1.54], [10.234, 9.441, 3.283], [8.603, 6.003, 6.789], [2.193, 0.893, 8.858]], "O": [[8.484, 2.235, 9.951], [7.523, 0.753, 2.915], [9.957, 0.097, 9.648], [3.748, 5.333, 2.094], [2.328, 7.128, 0.725], [9.427, 4.513, 7.172], [7.227, 4.559, 10.077], [10.343, 0.525, 3.451], [5.517, 9.002, 1.045], [8.598, 8.975, 3.18], [8.129, 0.523, 7.86], [9.639, 7.289, 6.181], [5.353, 4.061, 6.099], [0.685, 8.488, 4.358], [0.812, 9.04, 1.874], [10.327, 2.126, 8.009], [2.774, 4.552, 4.384], [6.038, 9.619, 6.938], [3.796, 8.662, 7.955], [1.676, 7.463, 6.416], [2.957, 7.161, 3.775], [8.997, 4.028, 1.336], [4.801, 6.685, 0.097], [1.876, 10.373, 10.375], [9.546, 5.704, 10.073], [6.424, 1.638, 6.317], [7.385, 5.684, 5.615], [1.643, 1.246, 4.953], [1.254, 9.857, 8.114], [2.961, 1.014, 7.351], [5.365, 6.897, 6.796], [7.87, 10.305, 5.314], [0.852, 4.17, 0.58], [10.563, 6.433, 1.635], [1.064, 3.601, 6.178], [0.493, 5.747, 4.672], [5.935, 9.441, 3.61], [6.001, 8.376, 9.126], [2.935, 9.775, 5.523], [0.256, 8.213, 10.157], [1.049, 4.323, 8.617], [1.836, 1.294, 2.261], [2.241, 2.313, 9.786], [3.121, 4.811, 10.193], [4.163, 1.706, 5.16], [3.353, 9.598, 2.602], [5.089, 0.828, 2.094], [5.093, 5.876, 4.334], [0.574, 3.213, 3.656], [6.741, 2.691, 1.279], [7.835, 6.496, 8.272], [6.049, 2.728, 3.848], [7.375, 7.092, 0.227]], "Si": [[6.346, 1.802, 2.553], [5.335, 8.31, 7.653], [2.957, 0.859, 5.762], [7.859, 3.365, 0.342], [9.166, 1.299, 8.826], [0.415, 7.178, 5.456], [0.098, 3.674, 7.48], [3.645, 5.724, 3.666], [0.821, 7.608, 0.959], [3.494, 5.961, 0.637], [7.502, 9.983, 3.772], [1.209, 4.287, 4.723], [0.544, 9.668, 9.57], [5.51, 2.607, 5.39], [0.904, 1.618, 3.545], [7.091, 0.196, 6.642], [5.818, 5.648, 5.77], [10.142, 5.049, 0.803], [1.841, 3.858, 9.936], [5.937, 7.809, 10.616], [7.968, 5.996, 9.758], [5.019, 9.841, 2.33]]}}, "run_times": ["a learned potential's quench at 7 K/ps in LAMMPS, 4 melts to a run, 4 runs (398 to 401 atoms): 3,487 to 4,278 s each on 4 vCPUs (AMD EPYC).", "a learned potential's quench of 6 small cells in LAMMPS (81 atoms): 221 s on 4 vCPUs (AMD EPYC).", "r²SCAN relaxation, 6 runs (79 to 81 atoms): 23 to 56 s each on 16 vCPUs (Intel Xeon).", "r²SCAN single point, 6 runs (79 to 81 atoms): 6 to 12 s each on 16 vCPUs (Intel Xeon).", "HSE06 single point, 6 runs (79 to 81 atoms): 12 to 32 s each on 16 vCPUs (AMD EPYC, Intel Xeon)."]}